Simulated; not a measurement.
{"formula": "K2EuBr4", "space_group": "Pbam", "property": "effective masses", "method": {"name": "r²SCAN+rVV10 without spin–orbit coupling or phonons, as the bare bands' conductivity masses, averaged over each edge's carriers at 300 K", "program": "The DFT code and BoltzTraP2 26.3.1", "known_error": "We have no test on magnets or on bands as narrow as its holes', whose masses depend strongly on the functional, and whose real carriers often hop as small polarons."}, "notes": ["A carrier's mass is the harmonic mean over directions.", "The distance to the next band is the least at one k-point, among the states within 0.1 eV of the edge.", "A density-of-states mass is that of one band with both spins which would hold as many carriers.", "Spin–orbit coupling on its heavy atoms can change the masses markedly.", "The moments are held in their order, which a real crystal may have lost at 300 K. Another order, even of nearly the same energy, can halve or double a heavy mass.", "Values are capped at 50 mₑ. A heavier mass is only rough, and the interpolation's noise can make it far too light.", "r²SCAN+rVV10 puts europium's filled 4f states too high, so the holes here may be theirs where a real crystal's aren't.", "The remaining notes are on the crystal's structure and ground state.", "r²SCAN can make the volume of a compound of divalent Eu 5% too small.", "r²SCAN puts europium's filled 4f states too high, so the real gap may be much wider than r²SCAN's.", "r²SCAN+rVV10 can choose the wrong magnetic order, or give one to a crystal that really has none."], "caution": "Some of these results are doubtful; see the notes after them.", "values": {"electron_mass_mₑ": 0.42, "electron_masses_by_direction_mₑ": {"along c": 0.33, "along a": 0.47, "along b": 0.49}, "electron_density_of_states_mass_mₑ": 0.26, "effective_density_of_conduction_states_at_300_K_per_cm3": 3.3e+18, "conduction_bottom_at": "Γ", "distance_to_the_next_conduction_band_of_its_spin_eV": 0.33, "distance_to_the_conduction_bottom_of_the_other_spin_eV": 0.2, "hole_mass_mₑ": "over 50", "hole_masses_by_direction_mₑ": {"along c": 36, "along a": "over 50", "along b": "over 50"}, "hole_density_of_states_mass_mₑ": 33, "effective_density_of_valence_states_at_300_K_per_cm3": 4.8e+21, "valence_top_at": "Γ", "distance_to_the_next_valence_band_of_its_spin_eV": 0.0, "distance_to_the_valence_top_of_the_other_spin_eV": "over 3"}, "structure": {"cell": {"a": 8.111, "b": 13.226, "c": 4.579}, "sites": [["K", "4g", 0.0849, 0.3174, 0], ["Eu", "2b", 0, 0, 0.5], ["Br", "4g", 0.2356, 0.0486, 0], ["Br", "4h", 0.1357, 0.7912, 0.5]], "relaxed_in": "r²SCAN+rVV10", "starting_structure": "a guess, made by putting other elements into another crystal's structure, and relaxing or resizing it with learned potentials"}, "ground_state": {"method": "r²SCAN+rVV10", "program": "dft", "energy_above_hull_meV_per_atom": 16, "magnetic_order": "ferromagnetic", "kind_of_order_is_decided_in_this_method": false}, "notes_on_the_results": {"notes": ["Holes, whose edge lies at Γ: 35.7 mₑ along c, 990 along a and 1000 along b, with a harmonic mean of 100. Their density-of-states mass, that of one band with both spins which would hold as many carriers as all their valleys do, is 33.1 mₑ. At the edge's own wavevector, the next band of its spin lies 0.01 eV lower. Among the states within 0.1 eV of the edge, that vertical distance falls to zero. The other spin's edge lies about 3.67 eV lower.", "The gap of these bands, 1.13 eV, is well under HSE06's, 3.23, so their edges may be other states than the real ones, or have other shapes.", "The remaining notes are on the crystal's structure and ground state.", "The magnetic order is undecided, since the lowest states are too close to rank with confidence.", "The gap depends on the order: in r²SCAN+rVV10 and on the same k-points, another state, with opposed spins and no net moment, has a gap that is 0.08 eV wider."]}, "run_times": {"this_property": ["r²SCAN+rVV10 single point with band energies, 7 runs (14 atoms, 96 k-points, spin-polarised): from 21 s (bands at 1 k-point) to 1.7 min (bands at 320 k-points) on 16 vCPUs (Intel Xeon), summing to 5.9 min.", "BoltzTraP2, band interpolation and Boltzmann transport (14 atoms, 17 bands, 253 irreducible k-points): 9 s on 4 vCPUs (Intel Xeon).", "Together these used 95 vCPU-minutes."]}}